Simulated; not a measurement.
{"film": "amorphous In–Ga–Zn oxide (In:Ga:Zn = 2:1:3)", "defect": "two H in an oxygen vacancy", "series": "Pairs of H in oxygen vacancies in amorphous In–Ga–Zn oxide (In:Ga:Zn = 2:1:3), from site to site", "method": "Plane-wave PAW DFT in our DFT code, at the one k-point (¼, ¼, ¼) and at the film's own fixed lattice. r²SCAN found the structures, with the middle of a smooth cutoff at 330 eV in the searches and then at 540 eV. HSE06, DD-PBE0 and HISS are single points at those structures, at 510 eV. DD-PBE0 has 1/ε∞ = 0.26 of exact exchange, by the film's calculated ε∞, and HISS is a double range-separated hybrid. An even number of electrons was relaxed without spin, and then tested for a lower magnetic state in r²SCAN, but in the hybrids only at saddles with a narrow gap. \"HSE06, relaxed\" is no single point, but has each structure converged again in HSE06. At each charge DFT relaxed starting structures about the site, and for a full shell that stayed there a learned potential proposed more. The lowest form at the site was taken, which needn't be the lowest in the cell. Where hops were searched, it then settled, step by step, into any lower minimum that it reaches with its electrons kept, either over less than 0.2 eV or, if that minimum is no hop away, by a way no higher than its lowest hop. Values are for the settled form unless they say otherwise. At charge 0 only forms with both H on metals were searched, and others may lie lower. At +2, which was searched less widely, the pair is H₂, or one H on metal with a hydroxyl near it. A hop moves an O or H by over 1.5 Å to another site, or changes what an H is bonded to. It keeps any trapped electrons at every minimum and saddle on its way, and in r²SCAN has a barrier back of at least 0.15 eV. Its barrier is r²SCAN's highest saddle over the start, with no zero-point energy or correction for images. Where it has several, those within 0.1 eV of that one were tested too, and some lower ones, as where its prefactor is large. Its rate adds the waiting time over any of them that lengthens the wait by a quarter or more in some method. An untested one may still be the slowest. A rate is along that one way, and counts no time in any minimum but the start. A hop's end may fall further. A single hop may be undone, so these aren't the activation energies of diffusion. Climbing-image nudged elastic bands (NEBs) ran towards the likeliest neighbouring minima. A saddle was sought at each hump, and any that converged was relaxed down both sides, until saddles, or NEBs with no hump, joined the two ends, or a few rounds had run. The lowest hops found are given, with each sort of end in turn. Rates are from harmonic transition-state theory with quantum modes and no thermal expansion, times Skodje and Truhlar's tunnelling factor for a parabolic barrier. A prefactor is one saddle's rate divided by exp(−barrier/kT), so it includes the zero-point energy, which the barrier leaves out. Every method's rate has r²SCAN's prefactor, in which any other mode within 15 cm⁻¹ of zero counts as 15. The modes are the whole cell's, at the lower cutoff. Structures and charges are r²SCAN's. In, Ga and Zn count as bonded to O within 2.65, 2.35 and 2.5 Å, and to H within 2.45, 2.2 and 2.25. A bond to O is broken or made if it passes that by 0.15 Å on both sides. Coordinates are in Å from the O, the vacant site, the H or the middle of two H.", "film's_making": "The film is modelled by 7 cubic, periodic and stoichiometric cells of 162 atoms, with no surface and no hydrogen of their own. A learned potential cooled each from a melt, at 10 K/ps from 1,900 to 700 K, at no pressure. 3 more of this film's cells were dropped for beginning to crystallise. r²SCAN relaxed the cells to zero pressure, though a cube keeps a shear stress of about 1 GPa, and aged them: it put a vacancy (neutral, and +2) or a proton at each O, or a hydride beside each metal atom, relaxed, undid that and relaxed again, and kept any form that was over 0.04 eV lower with no O–O or metal–metal bond. A wider search can still find lower ones. A sputtered or ALD film isn't made so, and its structure may differ.", "known_errors": "At 34 sites r²SCAN's search was repeated with twice the effort and another seed. Of their 50 lowest barriers, 37 stayed within 0.05 eV. The rest moved by a median of 24%, and three several-fold, mostly as the defect began in another form. At the full cutoff and with opposite finite differences, 12 hops' r²SCAN prefactors moved by 0.08 of a decade (root mean square; 20%), but the harmonic approximation itself wasn't tested. Converged again in cells eight times as large, in r²SCAN at the lower cutoff, 61 barriers moved by 0.10 eV (root mean square; 12% of their mean), and most where the defect rearranges the film widely. Nine more had saddles whose filled level lay over r²SCAN's conduction edge or within 0.3 eV of it, and at least four of those ionised. Even with their electrons kept at the defect, the nine fell by 25% on average (17% in HSE06 at those structures), and two by over 75%. At the same structures, 31 r²SCAN barriers differed in VASP by 0.05 eV (root mean square; 6%). Against the RPA at the same structures, 36 barriers of defects with H were on average 12% lower in r²SCAN, and 7 to 8% in HSE06 and DD-PBE0, while HISS's scattered by 12%. For 24 of bare vacancies, the root mean square difference was 5% in HSE06 and DD-PBE0, 10% in r²SCAN and 14% in HISS.", "lab_check": "We found no measured barrier or rate that is known to be this defect's, so these values are unchecked. Models of films' anneals and transistors' drift that were built on like calculations have missed their tests against measurements.", "cell": {"atoms": "In24 Ga12 Zn36 O90", "side_Å": 12.63, "film's_density_g/cm³": 6.06}, "site": "cell 4, site 109 (GaZn3), an O that was chosen at random, apart from its cell's others", "charges": [{"charge": "0", "start": {"vacant_O_site_in_the_perfect_film": {"its_metals_(and_how_many_O_each_has)": "Ga at 1.87 Å (4 O), Zn at 1.97 Å (4 O), Zn at 2.02 Å (4 O), Zn at 2.20 Å (5 O)", "Bader_charge_e": -1.3, "electron's_potential_energy_over_the_mean_at_O_eV": 0.02}, "hydrogen_is": "two H on metals", "hydrogen": [{"nearest_O_Å": 2.513, "its_metals": "Zn at 1.59 Å (3 O), In at 2.19 Å (5 O)", "other_H_Å": 2.712, "Bader_charge_e": -0.42}, {"nearest_O_Å": 2.858, "its_metals": "Zn at 1.64 Å (3 O), Zn at 1.68 Å (3 O)", "other_H_Å": 2.712, "Bader_charge_e": -0.42}]}, "search": "61 relaxations at neighbouring places, 17 NEBs and 22 saddles", "ionising": "It can give electrons to the conduction band, as it becomes one H on metal and a hydroxyl. In r²SCAN the lowest such way found has its top 0.79 eV over the start. That is only an upper bound, and has no rate, since the band lies well over its true edge at this k-point.", "hops": [{"hop": "H moves among the metals", "saddles_on_the_way": 2, "H_moves_Å": [2.01, 0.08], "film's_change": {"furthest_move": "O by 1.49 Å", "move_over_0.5_Å": "3 O, 2 Zn and 1 In", "bonds_broken": "2 In–O and 2 Zn–O", "bonds_made": "1 In–O and 1 Zn–O"}, "saddle": {"its_unstable_mode_moves_most": "O", "hydrogen": [{"nearest_O_Å": 2.592, "its_metals": "Zn at 1.56 Å (3 O)", "other_H_Å": 2.993, "Bader_charge_e": -0.38}, {"nearest_O_Å": 2.8, "its_metals": "Zn at 1.65 Å (3 O), Zn at 1.66 Å (3 O)", "other_H_Å": 2.993, "Bader_charge_e": -0.41}], "moving_O's_metals": "Zn at 1.94 Å (4 O), Zn at 1.99 Å (3 O), In at 2.07 Å (5 O)", "atoms_within_3.5_Å_of_the_moving_O_xyz": "O 0.00 0.00 0.00; Zn -1.65 1.02 0.03; Zn 1.44 0.27 1.36; In 0.22 -0.92 -1.84; O 2.76 0.85 0.03; In 1.69 2.10 -1.08; H 0.90 1.17 2.50; O 0.72 0.97 -2.65; O 1.90 -1.69 1.55; In -0.06 -2.53 1.66; O -1.79 -1.30 -2.13; O -2.94 0.09 1.32; O -2.06 1.81 -1.71; O -1.82 -2.70 0.58; O -0.71 -0.94 3.11; O -1.86 2.44 1.45", "imaginary_wavenumber_cm⁻¹": 86}, "end": {"hydrogen_is": "two H on metals", "hydrogen": [{"nearest_O_Å": 2.512, "its_metals": "Zn at 1.67 Å (3 O), In at 2.09 Å (6 O)", "other_H_Å": 3.739, "Bader_charge_e": -0.41}, {"nearest_O_Å": 2.633, "its_metals": "Zn at 1.65 Å (3 O), Zn at 1.66 Å (3 O)", "other_H_Å": 3.739, "Bader_charge_e": -0.41}]}, "end_over_the_start_eV": {"r²SCAN": 0.32, "HSE06": 0.26, "DD-PBE0": 0.27, "HISS": 0.28, "HSE06, relaxed": 0.26}, "barrier_eV": {"r²SCAN": 0.5, "HSE06": 0.48, "DD-PBE0": 0.48, "HISS": 0.46, "HSE06, relaxed": 0.48}, "barrier's_range_across_methods": {"eV": 0.04, "percent_of_their_mean": 8}, "repeats": [{"method": "r²SCAN in VASP 6.6.1, with its usual PAW potentials (In_d, Ga_d, Zn, O and H), at 600 eV and at the same k-point and structures. Where a filled level lies within 0.5 eV of the conduction edge, the lower of a singlet and a triplet is taken. A charged cell's PBEsol start warns of BRMIX, as it begins from neutral atoms.", "barrier_eV": 0.53}], "zero-point_change_eV": -0.01, "rates": {"100 °C": {"prefactor_THz": 14.0, "log10_of_the_rate_per_second": {"r²SCAN": 6.4, "HSE06": 6.7, "DD-PBE0": 6.7, "HISS": 7.0, "HSE06, relaxed": 6.6}, "range_in_decades": 0.5, "H's_rate_over_D's": 1.1}, "250 °C": {"prefactor_THz": 14.0, "log10_of_the_rate_per_second": {"r²SCAN": 8.4, "HSE06": 8.5, "DD-PBE0": 8.5, "HISS": 8.7, "HSE06, relaxed": 8.5}, "range_in_decades": 0.4, "H's_rate_over_D's": 1.0}, "400 °C": {"prefactor_THz": 14.0, "log10_of_the_rate_per_second": {"r²SCAN": 9.4, "HSE06": 9.6, "DD-PBE0": 9.6, "HISS": 9.7, "HSE06, relaxed": 9.6}, "range_in_decades": 0.3, "H's_rate_over_D's": 1.0}}}, {"hop": "H moves among the metals", "saddles_on_the_way": 2, "H_moves_Å": [2.13, 1.85], "film's_change": {"furthest_move": "O by 1.83 Å", "move_over_0.5_Å": "3 O, 1 Ga and 1 Zn", "bonds_broken": "1 Ga–O and 5 Zn–O", "bonds_made": "1 In–O and 2 Zn–O"}, "saddle": {"its_unstable_mode_moves_most": "O", "hydrogen": [{"nearest_O_Å": 2.462, "its_metals": "Zn at 1.65 Å (3 O), Ga at 1.71 Å (3 O)", "other_H_Å": 1.925, "Bader_charge_e": -0.44}, {"nearest_O_Å": 2.751, "its_metals": "Zn at 1.61 Å (3 O), Zn at 1.62 Å (3 O)", "other_H_Å": 1.925, "Bader_charge_e": -0.44}], "moving_O's_metals": "Ga at 1.79 Å (3 O), In at 2.03 Å (5 O)", "atoms_within_3.5_Å_of_the_moving_O_xyz": "O 0.00 0.00 0.00; Ga 1.76 0.21 -0.30; In -1.47 1.20 -0.71; H 1.92 -1.49 -0.42; Zn 0.74 -2.55 -0.87; O -0.45 1.04 -2.69; O -2.93 -0.32 -0.47; O 2.76 1.09 0.93; O 0.54 0.81 2.95; O -2.21 1.82 1.27; In 0.82 -0.53 -3.08; O 2.57 0.58 -1.96; O 1.08 3.03 -0.93; Ga -0.17 -0.86 3.25; Zn -0.68 2.28 2.41; O 0.76 -2.22 2.54", "imaginary_wavenumber_cm⁻¹": 76}, "end": {"hydrogen_is": "two H on metals", "hydrogen": [{"nearest_O_Å": 2.632, "its_metals": "Ga at 1.62 Å (3 O), Zn at 2.03 Å (3 O)", "other_H_Å": 2.466, "Bader_charge_e": -0.47}, {"nearest_O_Å": 2.401, "its_metals": "Zn at 1.64 Å (3 O), Zn at 1.75 Å (3 O)", "other_H_Å": 2.466, "Bader_charge_e": -0.43}]}, "end_over_the_start_eV": {"r²SCAN": 0.73, "HSE06": 0.86, "DD-PBE0": 0.89, "HISS": 1.13, "HSE06, relaxed": 0.86}, "barrier_eV": {"r²SCAN": 1.06, "HSE06": 1.15, "DD-PBE0": 1.17, "HISS": 1.34, "HSE06, relaxed": 1.16}, "barrier's_range_across_methods": {"eV": 0.28, "percent_of_their_mean": 23}, "zero-point_change_eV": -0.04, "rates": {"100 °C": {"prefactor_THz": 110.0, "log10_of_the_rate_per_second": {"r²SCAN": -0.3, "HSE06": -1.5, "DD-PBE0": -1.8, "HISS": -4.0, "HSE06, relaxed": -1.6}, "range_in_decades": 3.7, "H's_rate_over_D's": 0.8}, "250 °C": {"prefactor_THz": 120.0, "log10_of_the_rate_per_second": {"r²SCAN": 3.8, "HSE06": 3.0, "DD-PBE0": 2.8, "HISS": 1.2, "HSE06, relaxed": 2.9}, "range_in_decades": 2.7, "H's_rate_over_D's": 0.9}, "400 °C": {"prefactor_THz": 120.0, "log10_of_the_rate_per_second": {"r²SCAN": 6.1, "HSE06": 5.5, "DD-PBE0": 5.3, "HISS": 4.0, "HSE06, relaxed": 5.4}, "range_in_decades": 2.1, "H's_rate_over_D's": 0.9}}}, {"hop": "H moves among the metals", "saddles_on_the_way": 3, "at_the_highest": "a rearrangement on the way", "H_moves_Å": [2.27, 0.83], "film's_change": {"furthest_move": "O by 1.76 Å", "move_over_0.5_Å": "4 O, 1 Ga and 1 Zn", "bonds_broken": "1 Ga–O and 6 Zn–O", "bonds_made": "1 In–O and 3 Zn–O"}, "saddle": {"its_unstable_mode_moves_most": "Ga", "hydrogen": [{"nearest_O_Å": 2.365, "its_metals": "Zn at 1.60 Å (4 O), Zn at 2.10 Å (3 O)", "other_H_Å": 2.332, "Bader_charge_e": -0.45}, {"nearest_O_Å": 2.729, "its_metals": "Zn at 1.68 Å (3 O), Zn at 1.96 Å (3 O), Ga at 2.11 Å (3 O)", "other_H_Å": 2.332, "Bader_charge_e": -0.47}], "atoms_within_3.5_Å_of_the_moving_H_xyz": "H 0.00 0.00 0.00; Zn 1.55 -0.48 -0.44; Zn -0.38 -0.86 1.71; Ga -0.85 1.70 -0.90; H -1.97 -1.18 0.38; O -0.04 2.71 0.34; O 2.37 1.29 -0.75; O 0.32 0.78 2.70; Zn -2.30 -1.24 -1.19; O -2.54 1.13 -1.10; O 2.62 -1.58 0.73; O 1.82 -1.15 -2.31; Ga -0.49 2.33 2.08; O -0.10 1.96 -2.55; O -1.34 -0.85 -2.84; O 0.12 -2.77 1.87", "imaginary_wavenumber_cm⁻¹": 169}, "end": {"hydrogen_is": "two H on metals", "hydrogen": [{"nearest_O_Å": 2.524, "its_metals": "Zn at 1.72 Å (4 O), Zn at 1.79 Å (3 O)", "other_H_Å": 2.187, "Bader_charge_e": -0.46}, {"nearest_O_Å": 2.664, "its_metals": "Ga at 1.65 Å (3 O), Zn at 1.69 Å (3 O)", "other_H_Å": 2.187, "Bader_charge_e": -0.46}]}, "end_over_the_start_eV": {"r²SCAN": 1.06, "HSE06": 1.15, "DD-PBE0": 1.17, "HISS": 1.31, "HSE06, relaxed": 1.15}, "barrier_eV": {"r²SCAN": 1.23, "HSE06": 1.3, "DD-PBE0": 1.32, "HISS": 1.49, "HSE06, relaxed": 1.31}, "barrier's_range_across_methods": {"eV": 0.26, "percent_of_their_mean": 20}, "zero-point_change_eV": -0.11, "rates": {"100 °C": {"prefactor_THz": 4000.0, "log10_of_the_rate_per_second": {"r²SCAN": -1.0, "HSE06": -1.9, "DD-PBE0": -2.2, "HISS": -4.5, "HSE06, relaxed": -2.0}, "range_in_decades": 3.5, "H's_rate_over_D's": 1.5}, "250 °C": {"prefactor_THz": 2300.0, "log10_of_the_rate_per_second": {"r²SCAN": 3.6, "HSE06": 2.9, "DD-PBE0": 2.7, "HISS": 1.0, "HSE06, relaxed": 2.8}, "range_in_decades": 2.5, "H's_rate_over_D's": 1.3}, "400 °C": {"prefactor_THz": 1800.0, "log10_of_the_rate_per_second": {"r²SCAN": 6.1, "HSE06": 5.5, "DD-PBE0": 5.4, "HISS": 4.1, "HSE06, relaxed": 5.5}, "range_in_decades": 1.9, "H's_rate_over_D's": 1.2}}, "notes": ["Its prefactor is unusually large, as the modes are much softer at the saddle. The harmonic rate may be too high, or another of its saddles may limit it."]}]}], "note_on_the_runs": "A run of rough relaxations has up to four, with the time of all and the steps of the longest.", "run_times": ["rough r²SCAN relaxations of a search, in our DFT code, 16 runs (163 atoms): 446 to 1,846 s each on 4 vCPUs (AMD EPYC, Intel Xeon).", "rough r²SCAN bands, with their saddles and descents, in our DFT code, 17 runs (163 atoms): 118 to 9,935 s each on 4 vCPUs (AMD EPYC, Intel Xeon).", "r²SCAN saddle search and single point, in our DFT code, 4 runs (163 atoms): 175 to 704 s each on 8 vCPUs (AMD EPYC, Intel Xeon).", "single points in HSE06, DD-PBE0, HISS, with the search for lower states, in our DFT code, 6 runs (163 atoms): 41 to 77 s each on one H100.", "HSE06 saddle search and single point, in our DFT code, 3 runs (163 atoms): 28 to 37 s each on one H100.", "r²SCAN relaxation and single point, in our DFT code, 3 runs (163 atoms): 301 to 496 s each on 8 vCPUs (Intel Xeon).", "HSE06 relaxation and single point, in our DFT code, 3 runs (163 atoms): 23 to 34 s each on one H100.", "the whole cell's rough r²SCAN force constants, by finite differences, in our DFT code, 4 runs (163 atoms): 180 to 188 s each on one H100."]}